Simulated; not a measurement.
{"subject": "Diffusion of Zn in place of Ni, with one Ni vacancy, along the Σ3 (111)[1-10] symmetric tilt boundary of NiAl (CsCl type)", "series": ["Vacancies, alone or with a guest, diffusing along the Σ3 (111)[1-10] symmetric tilt boundary of NiAl (CsCl type), in which the moving element changes", "Diffusion of Zn in place of Ni, with one Ni vacancy, along grain boundaries of NiAl (CsCl type), in which the boundary changes"], "method": "Plane-wave PAW r²SCAN, at a cutoff of 480 eV, with no spin–orbit coupling, zero-point energy, tunnelling or entropy. The periodic cell has 128 sites and one defect, 8.1 Å from its images. Its size is fixed, as are the atoms at its second boundary, 13.6 Å away. The perfect crystal's cell has 128 sites, and meshes that are about as dense. A learned potential proposed the defect's forms and the hops between them, some of several atoms at once, within about 4.5 Å of the boundary. An optimiser of ours then relaxed on r²SCAN's forces the forms that might be lowest, and the forms and saddles of the lowest routes, aiming at 0.03 eV/Å, on 6 k-points and with a Gaussian smearing of 0.25 eV. Those runs had no spin. It passed by those of the host's hops that the potential, corrected by the case's DFT results, put about 0.3 eV or more under their route's top. Hops in which atoms pass from site to site in a ring round the cell, or that take an antisite about half its width from the rest of the defect, were left out. Each relaxed hop was traced from end to end, in steps that move no atom by more than about 1 Å, so a short one may have no points but its ends and its top. No frequencies were calculated. Each energy is a single point on 35 k-points, with a search for lower electronic states, extrapolated from a smearing of 0.15 eV. There the program solves a few k-points and interpolates to the rest, and the search's trials take a coarser mesh. The other methods are such single points on r²SCAN's deciding structures, on 35 k-points, scaled to their own volume of NiAl: PBEsol (360 eV, lengths × 0.9993) and RPBE (360 eV, lengths × 1.0186). Lengths, charges and moments are r²SCAN's. A route is a chain of hops that carries Zn on without end, at least partly along the named direction, and its migration barrier is its highest point over that defect's lowest form. A guest and its vacancy or extra atom travel together, within about half the cell's width, so routes on which they part are left out. Of the host's atoms only Ni was sent from site to site, so forms and routes with antisites weren't sought, though any that turned up count. They could raise or lower the barrier. Each migration barrier counts from the lowest state in its own cell, so where the boundary binds the mover it can have a higher one than the crystal and still carry more.", "known_errors": "In random cases without a gap, a second search, twice as hard and on another potential, changed the easiest direction's value by 0.03 eV on average (2% of the mean value), and by over 0.1 eV in 4 of 32, and the other direction's by 0.02 eV on average (1% of the mean value), and by over 0.1 eV in 3 of 32. In tests, mostly of metals' grain boundaries, a new search in a cell of about twice the area changed the easiest direction's value by 0.15 eV on average (8% of the mean value), and by over 0.1 eV in 7 of 12, and the other direction's by 0.13 eV on average (6% of the mean value), and by over 0.1 eV in 3 of 11. One ordered boundary or interface at 0 K isn't a real one, which is more disordered and has many routes. ", "lab_check": "Too few measurements could be compared to pass or fail our migration barriers in conducting compounds. The mean error of r²SCAN was 1.56 eV for 3 loosely measured activation energies of guests in films of TiN (205% of their size, with all of ours too high). Such measurements disagree widely, and a film may have open gaps between its grains.", "clean_boundary": {"method": "r²SCAN", "crystal": "CsCl type", "sigma": 3, "disorientation_deg": 60.0, "energy_J_m2": 0.834, "excess_volume_A": 0.34, "roomiest_hole_radius_A": 1.94, "roomiest_hole_radius_in_the_bulk_A": 1.6, "repeat_in_coincidence_cells": 1, "found_by": "A search of 665 trials on interatomic potentials, ranked by the learned PET-MAD, varied the grains' slide, the boundary's number of atoms and its repeat, at the crystal's composition. r²SCAN relaxed the lowest candidates, and this is the lowest of those that ended soundly, or the simplest that ties with it."}, "doubts": ["At the boundary a lone Ni vacancy's lowest route passes through antisites in r²SCAN. Those weren't sought systematically beside the guest, so the guest's barrier may be too high, and its values don't compare with that vacancy's."], "in_the_perfect_crystal": [{"defect": "Zn in place of Ni, with one Ni vacancy", "searched": {"PET-MAD": {"starts": 20, "forms": 4, "paths": 13}, "r²SCAN": {"forms": 4, "paths": 2}}, "forms": [{"form": "A", "Zn": {"neighbours_A": {"Al": [2.54, 2.54, 2.54, 2.57, 2.57, 2.57, 2.59, 2.6], "Ni": [2.82, 2.82, 2.82, 2.88, 2.89, 2.89]}, "next_atom_beyond_those_A": 4.01, "Voronoi_volume_A3": 12.6, "from_the_nearest_Ni_site_A": 0.05, "Bader_charge_e": -1.04}, "emptiest_Ni_site_before_it_was_emptied": {"neighbours_A": {"Al": [2.48, 2.48, 2.48, 2.48, 2.48, 2.48, 2.48, 2.48], "Ni": [2.86, 2.86, 2.86, 2.86, 2.86, 2.86]}, "next_atom_beyond_those_A": 4.05, "Voronoi_volume_A3": 11.7}, "nearest_atom_to_that_site_now_A": 2.31, "Zn_to_that_A": 4.91, "over_the_lowest_form_eV": {"r²SCAN": 0.0}}, {"form": "B", "Zn": {"neighbours_A": {"Al": [2.55, 2.55, 2.56, 2.56, 2.56, 2.56, 2.57, 2.57], "Ni": [2.83, 2.84, 2.84, 2.84, 2.88, 2.88]}, "next_atom_beyond_those_A": 4.02, "Voronoi_volume_A3": 12.6, "from_the_nearest_Ni_site_A": 0.02, "Bader_charge_e": -0.98}, "emptiest_Ni_site_before_it_was_emptied": {"neighbours_A": {"Al": [2.48, 2.48, 2.48, 2.48, 2.48, 2.48, 2.48, 2.48], "Ni": [2.86, 2.86, 2.86, 2.86, 2.86, 2.86]}, "next_atom_beyond_those_A": 4.05, "Voronoi_volume_A3": 11.7}, "nearest_atom_to_that_site_now_A": 2.38, "Zn_to_that_A": 4.03, "over_the_lowest_form_eV": {"r²SCAN": 0.01}}, {"form": "C", "Zn": {"neighbours_A": {"Al": [2.56, 2.56, 2.56, 2.56, 2.56, 2.56, 2.56, 2.56], "Ni": [2.81, 2.82, 2.86, 2.86, 2.86, 2.86]}, "next_atom_beyond_those_A": 4.05, "Voronoi_volume_A3": 12.5, "from_the_nearest_Ni_site_A": 0.0, "Bader_charge_e": -1.05}, "emptiest_Ni_site_before_it_was_emptied": {"neighbours_A": {"Al": [2.48, 2.48, 2.48, 2.48, 2.48, 2.48, 2.48, 2.48], "Ni": [2.86, 2.86, 2.86, 2.86, 2.86, 2.86]}, "next_atom_beyond_those_A": 4.05, "Voronoi_volume_A3": 11.7}, "nearest_atom_to_that_site_now_A": 2.42, "Zn_to_that_A": 5.73, "over_the_lowest_form_eV": {"r²SCAN": 0.08}}, {"form": "D", "Zn": {"neighbours_A": {"Al": [2.55, 2.55, 2.55, 2.55, 2.56, 2.56, 2.57, 2.57], "Ni": [2.8, 2.83, 2.83, 2.83, 2.83]}, "next_atom_beyond_those_A": 4.03, "Voronoi_volume_A3": 12.7, "from_the_nearest_Ni_site_A": 0.04, "Bader_charge_e": -1.28}, "emptiest_Ni_site_before_it_was_emptied": {"neighbours_A": {"Al": [2.48, 2.48, 2.48, 2.48, 2.48, 2.48, 2.48, 2.48], "Ni": [2.86, 2.86, 2.86, 2.86, 2.86, 2.86]}, "next_atom_beyond_those_A": 4.05, "Voronoi_volume_A3": 11.7}, "nearest_atom_to_that_site_now_A": 2.43, "Zn_to_that_A": 2.9, "over_the_lowest_form_eV": {"r²SCAN": 0.14}}], "main_hops": [{"hop": 1, "between_forms": ["D", "D"], "atoms_that_move_A": [["Zn", 2.94]], "Zn_at_the_top": {"neighbours_A": {"Al": [2.32, 2.33, 2.35, 2.36]}, "next_atom_beyond_those_A": 3.13, "Voronoi_volume_A3": 16.2}, "top_over_its_two_ends_eV": {"r²SCAN": [2.11, 2.11]}, "top_over_the_lowest_form_eV": {"r²SCAN": 2.25}}, {"hop": 2, "between_forms": ["B", "D"], "atoms_that_move_A": [["Ni", 2.95]], "Ni_at_the_top": {"neighbours_A": {"Al": [2.19, 2.22, 2.3, 2.34]}, "next_atom_beyond_those_A": 2.9, "Voronoi_volume_A3": 15.2}, "top_over_its_two_ends_eV": {"r²SCAN": [2.82, 2.69]}, "top_over_the_lowest_form_eV": {"r²SCAN": 2.83}}], "lowest_route_in_any_direction": {"hops_in_a_repeat": 5, "repeat_A": 2.86, "highest_hop": 2, "migration_barrier_eV": {"r²SCAN": 2.83, "PBEsol": 2.68, "RPBE": 2.41}}}], "at_the_boundary": [{"defect": "Zn in place of Ni, with one Ni vacancy", "searched": {"PET-MAD": {"starts": 52, "forms": 48, "paths": 121}, "r²SCAN": {"forms": 9, "paths": 5, "further_tops_looked_at": 3}}, "forms": [{"form": "A", "Zn": {"height_A": 1.12, "neighbours_A": {"Ni": [2.3, 2.7, 2.7, 2.72], "Al": [2.49, 2.53, 2.53, 2.54, 2.7, 2.7, 2.73]}, "next_atom_beyond_those_A": 3.67, "Voronoi_volume_A3": 13.0, "from_the_nearest_Ni_site_A": 0.07, "Bader_charge_e": -0.99}, "emptiest_Ni_site_before_it_was_emptied": {"height_A": 4.29, "neighbours_A": {"Al": [2.46, 2.46, 2.46, 2.48, 2.48, 2.48, 2.49, 2.53], "Ni": [2.88, 2.88, 2.88, 2.9, 2.9, 2.9]}, "next_atom_beyond_those_A": 3.89, "Voronoi_volume_A3": 11.8}, "nearest_atom_to_that_site_now_A": 2.32, "Zn_to_that_A": 3.92, "over_the_lowest_form_eV": {"r²SCAN": 0.0}}, {"form": "B", "Zn": {"height_A": 1.1, "neighbours_A": {"Ni": [2.31, 2.7, 2.7, 2.7], "Al": [2.49, 2.54, 2.54, 2.54, 2.7, 2.7, 2.7]}, "next_atom_beyond_those_A": 3.7, "Voronoi_volume_A3": 12.9, "from_the_nearest_Ni_site_A": 0.08, "Bader_charge_e": -1.06}, "emptiest_Ni_site_before_it_was_emptied": {"height_A": 4.29, "neighbours_A": {"Al": [2.46, 2.46, 2.46, 2.48, 2.48, 2.48, 2.49, 2.53], "Ni": [2.88, 2.88, 2.88, 2.9, 2.9, 2.9]}, "next_atom_beyond_those_A": 3.89, "Voronoi_volume_A3": 11.8}, "nearest_atom_to_that_site_now_A": 2.39, "Zn_to_that_A": 5.66, "over_the_lowest_form_eV": {"r²SCAN": 0.05}}, {"form": "C", "Zn": {"height_A": 1.1, "neighbours_A": {"Ni": [2.3, 2.68, 2.7, 2.7], "Al": [2.47, 2.52, 2.52, 2.53, 2.67, 2.67, 2.7]}, "next_atom_beyond_those_A": 3.65, "Voronoi_volume_A3": 12.6, "from_the_nearest_Ni_site_A": 0.08, "Bader_charge_e": -1.08}, "emptiest_Ni_site_before_it_was_emptied": {"height_A": 1.18, "neighbours_A": {"Al": [2.34, 2.41, 2.41, 2.41, 2.62, 2.62, 2.62], "Ni": [2.36, 2.72, 2.72, 2.72]}, "next_atom_beyond_those_A": 3.76, "Voronoi_volume_A3": 11.8}, "nearest_atom_to_that_site_now_A": 2.12, "Zn_to_that_A": 4.64, "over_the_lowest_form_eV": {"r²SCAN": 0.44}}, {"form": "D", "Zn": {"height_A": 1.12, "neighbours_A": {"Ni": [2.31, 2.63, 2.72, 2.72], "Al": [2.47, 2.54, 2.54, 2.55, 2.68, 2.68, 2.68]}, "next_atom_beyond_those_A": 3.65, "Voronoi_volume_A3": 12.7, "from_the_nearest_Ni_site_A": 0.07, "Bader_charge_e": -1.05}, "emptiest_Ni_site_before_it_was_emptied": {"height_A": 1.18, "neighbours_A": {"Al": [2.34, 2.41, 2.41, 2.41, 2.62, 2.62, 2.62], "Ni": [2.36, 2.72, 2.72, 2.72]}, "next_atom_beyond_those_A": 3.76, "Voronoi_volume_A3": 11.8}, "nearest_atom_to_that_site_now_A": 2.12, "Zn_to_that_A": 4.04, "over_the_lowest_form_eV": {"r²SCAN": 0.48}}, {"form": "E", "Zn": {"height_A": 0.77, "neighbours_A": {"Ni": [2.41, 2.81, 2.89, 3.11], "Al": [2.57, 2.62, 2.66, 2.69, 2.71, 2.76, 2.77]}, "next_atom_beyond_those_A": 3.31, "Voronoi_volume_A3": 15.5, "from_the_nearest_Ni_site_A": 0.43}, "emptiest_Ni_site_before_it_was_emptied": {"height_A": 1.18, "neighbours_A": {"Al": [2.34, 2.41, 2.41, 2.41, 2.62, 2.62, 2.62], "Ni": [2.36, 2.72, 2.72, 2.72]}, "next_atom_beyond_those_A": 3.76, "Voronoi_volume_A3": 11.8}, "nearest_atom_to_that_site_now_A": 2.25, "Zn_to_that_A": 4.02, "host_atoms_well_off_their_sites": 1, "over_the_lowest_form_eV": {"r²SCAN": 1.96}}, {"form": "F", "Zn": {"height_A": 0.01, "neighbours_A": {"Al": [2.28, 2.28, 2.5, 2.52, 2.53], "Ni": [2.51, 2.53, 2.53, 2.54]}, "next_atom_beyond_those_A": 3.49, "Voronoi_volume_A3": 12.7, "from_the_nearest_Ni_site_A": 2.57}, "emptiest_Ni_site_before_it_was_emptied": {"height_A": 1.18, "neighbours_A": {"Al": [2.34, 2.41, 2.41, 2.41, 2.62, 2.62, 2.62], "Ni": [2.36, 2.72, 2.72, 2.72]}, "next_atom_beyond_those_A": 3.76, "Voronoi_volume_A3": 11.8}, "nearest_atom_to_that_site_now_A": 2.28, "Zn_to_that_A": 2.67, "over_the_lowest_form_eV": {"r²SCAN": 2.27}}], "main_hops": [{"hop": 1, "between_forms": ["E", "D"], "atoms_that_move_A": [["Ni", 2.56]], "Ni_at_the_top": {"height_A": 0.49, "neighbours_A": {"Al": [2.14, 2.37, 2.38, 2.39], "Zn": [2.27]}, "next_atom_beyond_those_A": 2.83, "Voronoi_volume_A3": 13.1}, "top_over_its_two_ends_eV": {"r²SCAN": [0.37, 1.85]}, "top_over_the_lowest_form_eV": {"r²SCAN": 2.33}}, {"hop": 2, "between_forms": ["F", "C"], "atoms_that_move_A": [["Zn", 2.58]], "Zn_at_the_top": {"height_A": 0.34, "neighbours_A": {"Al": [2.24, 2.41, 2.41, 2.48], "Ni": [2.36, 2.69, 2.75]}, "next_atom_beyond_those_A": 2.89, "Voronoi_volume_A3": 13.6, "Bader_charge_e": -1.04}, "top_over_its_two_ends_eV": {"r²SCAN": [0.08, 1.91]}, "top_over_the_lowest_form_eV": {"r²SCAN": 2.34}}], "lowest_route_along_[1-10]": {"hops_in_a_repeat": 8, "repeat_A": {"[1-10]": 2.02, "[11-2]": 3.51}, "highest_hop": 2, "migration_barrier_eV": {"r²SCAN": 2.34, "PBEsol": 2.28, "RPBE": 2.06}}, "lowest_route_along_[11-2]": {"hops_in_a_repeat": 8, "repeat_A": {"[1-10]": 2.02, "[11-2]": 3.51}, "highest_hop": 2, "migration_barrier_eV": {"r²SCAN": 2.34, "PBEsol": 2.28, "RPBE": 2.06}}}], "result": {"in the perfect crystal": {"migration_barrier_eV": {"r²SCAN": 2.83, "PBEsol": 2.68, "RPBE": 2.41}}, "along [1-10]": {"migration_barrier_eV": {"r²SCAN": 2.34, "PBEsol": 2.28, "RPBE": 2.06}}, "along [11-2]": {"migration_barrier_eV": {"r²SCAN": 2.34, "PBEsol": 2.28, "RPBE": 2.06}}, "segregation_energy_eV_negative_if_bound": {"r²SCAN": -0.71, "PBEsol": -0.68, "RPBE": -0.65}, "easiest_top_over_the_lowest_state_in_the_perfect_crystal_eV": {"r²SCAN": 1.63, "PBEsol": 1.6, "RPBE": 1.4}, "easiest_direction_less_the_perfect_crystal_eV": {"r²SCAN": -0.48, "PBEsol": -0.39, "RPBE": -0.36}, "agreement": "The methods agree on the sign. In r²SCAN, PBEsol and RPBE the migration barrier is lower along the boundary. They span 0.12 eV, or 25% of the largest.", "with_the_segregation_energy_counted": {"about": "That difference plus the segregation energy is the change in the activation energy of the flux that this defect carries, while it's dilute and in equilibrium with the perfect crystal. A strongly bound one soon fills its sites, and then gains less. Another defect may carry more.", "easiest_direction_less_the_perfect_crystal_eV": {"r²SCAN": -1.2, "PBEsol": -1.07, "RPBE": -1.01}, "agreement": "The methods agree on the sign. In r²SCAN, PBEsol and RPBE that flux has a lower activation energy along the boundary. They span 0.19 eV, or 16% of the largest."}, "log10_rates": {"about": "The common logarithm of (kT/h) exp(−E/kT), per second, with that migration barrier as E. The prefactor is assumed, and entropies and correlation are left out, so it may be off by a few powers of ten. It's for a defect that is already there.", "at_100_C": {"easiest direction": {"r²SCAN": -18.7, "PBEsol": -17.9, "RPBE": -14.9, "spread": 3.8}, "perfect crystal": {"r²SCAN": -25.3, "PBEsol": -23.3, "RPBE": -19.7, "spread": 5.6}}, "at_400_C": {"easiest direction": {"r²SCAN": -4.4, "PBEsol": -3.9, "RPBE": -2.3, "spread": 2.1}, "perfect crystal": {"r²SCAN": -8.0, "PBEsol": -6.9, "RPBE": -4.9, "spread": 3.1}}}}, "structures": {"of": "Zn in place of Ni, with one Ni vacancy, at the boundary, relaxed in r²SCAN", "cell_A": [[8.0999, 0.0, 0.0], [4.05, 7.0148, 0.0], [0.0, 0.0, 27.1272]], "boundary_at_z_A": 13.56, "symbols": "Al Al Al Al Al Al Al Al Al Al Al Al Ni Ni Ni Ni Ni Ni Ni Ni Al Al Al Al Al Al Al Al Al Al Al Al Al Al Al Al Al Al Al Al Al Al Al Al Al Al Al Al Al Al Al Al Al Al Al Al Al Al Al Al Al Al Al Al Al Al Al Al Al Al Al Al Ni Ni Ni Ni Ni Ni Ni Ni Ni Ni Ni Ni Ni Ni Ni Ni Ni Ni Ni Ni Ni Ni Ni Ni Ni Ni Ni Ni Ni Ni Ni Ni Ni Ni Ni Ni Ni Ni Ni Ni Ni Ni Ni Ni Ni Ni Ni Ni Ni Ni Ni Ni Ni Ni Zn", "lowest_form_A": [[1.01, 0.58, 0.0], [3.04, 1.75, 1.76], [3.04, 1.75, 25.37], [3.04, 4.09, 0.0], [5.06, 5.26, 1.76], [5.06, 5.26, 25.37], [5.06, 0.58, 0.0], [7.09, 1.75, 1.76], [7.09, 1.75, 25.37], [7.09, 4.09, 0.0], [9.11, 5.26, 1.76], [9.11, 5.26, 25.37], [5.06, 2.92, 1.18], [5.06, 2.92, 25.95], [7.09, 6.43, 1.18], [7.09, 6.43, 25.95], [9.11, 2.92, 1.18], [9.11, 2.92, 25.95], [11.14, 6.43, 1.18], [11.14, 6.43, 25.95], [5.07, 2.92, 3.53], [1.01, 0.59, 5.09], [3.05, 1.76, 6.83], [5.04, 2.91, 8.45], [1.08, 0.62, 9.96], [3.11, 1.8, 11.59], [5.06, 2.92, 13.56], [3.04, 1.76, 15.3], [1.01, 0.58, 17.1], [5.06, 2.92, 18.68], [3.04, 1.76, 20.34], [1.01, 0.59, 22.02], [5.06, 2.92, 23.6], [7.09, 6.43, 3.52], [3.04, 4.1, 5.1], [5.08, 5.26, 6.77], [7.1, 6.47, 8.45], [3.03, 4.07, 10.0], [5.06, 5.18, 11.76], [7.18, 6.37, 13.6], [5.07, 5.26, 15.32], [3.04, 4.1, 17.09], [7.09, 6.43, 18.68], [5.06, 5.26, 20.35], [3.04, 4.09, 22.02], [7.09, 6.43, 23.6], [9.12, 2.92, 3.52], [5.07, 0.59, 5.1], [7.09, 1.77, 6.77], [9.15, 2.91, 8.45], [5.04, 0.59, 10.0], [7.01, 1.79, 11.76], [9.11, 3.04, 13.6], [7.09, 1.76, 15.32], [5.07, 0.58, 17.09], [9.11, 2.92, 18.68], [7.09, 1.76, 20.35], [5.06, 0.59, 22.02], [9.11, 2.92, 23.6], [11.14, 6.43, 3.52], [7.09, 4.09, 5.11], [9.11, 5.26, 6.75], [11.15, 6.44, 8.46], [7.11, 4.11, 10.02], [9.12, 5.27, 11.73], [11.04, 6.37, 13.58], [9.11, 5.26, 15.4], [7.09, 4.09, 17.1], [11.14, 6.43, 18.68], [9.11, 5.26, 20.36], [7.09, 4.09, 22.02], [11.14, 6.43, 23.6], [1.01, 0.58, 2.58], [3.04, 1.76, 4.3], [5.05, 2.92, 5.99], [1.0, 0.58, 7.54], [5.09, 2.94, 10.93], [1.01, 0.58, 14.75], [5.06, 2.92, 16.14], [3.04, 1.76, 17.84], [1.01, 0.58, 19.55], [5.06, 2.92, 21.15], [3.04, 1.76, 22.84], [1.01, 0.58, 24.55], [3.04, 4.09, 2.58], [5.07, 5.26, 4.28], [7.09, 6.45, 5.98], [3.04, 4.13, 7.57], [5.08, 5.27, 9.26], [7.05, 6.42, 11.02], [3.03, 4.07, 12.35], [3.04, 4.1, 14.74], [7.08, 6.44, 16.16], [5.06, 5.26, 17.86], [3.04, 4.09, 19.54], [7.09, 6.43, 21.16], [5.06, 5.26, 22.84], [3.04, 4.09, 24.54], [5.06, 0.59, 2.58], [7.09, 1.76, 4.28], [9.13, 2.92, 5.98], [5.09, 0.57, 7.57], [7.1, 1.76, 9.26], [9.09, 2.9, 11.02], [5.03, 0.59, 12.35], [5.07, 0.58, 14.74], [9.12, 2.91, 16.16], [7.09, 1.75, 17.86], [5.06, 0.59, 19.54], [9.12, 2.92, 21.16], [7.09, 1.75, 22.84], [5.06, 0.58, 24.54], [7.09, 4.09, 2.58], [9.12, 5.26, 4.28], [11.15, 6.44, 6.0], [7.1, 4.1, 7.59], [9.12, 5.27, 9.2], [11.19, 6.46, 11.0], [7.1, 4.1, 12.38], [7.09, 4.09, 14.77], [11.15, 6.44, 16.14], [9.11, 5.26, 17.89], [7.09, 4.09, 19.55], [11.14, 6.43, 21.16], [9.11, 5.26, 22.84], [7.09, 4.09, 24.55], [1.04, 0.6, 12.44]], "top_of_the_easiest_route_A": [[1.01, 0.58, 0.0], [3.04, 1.75, 1.76], [3.04, 1.75, 25.37], [3.04, 4.09, 0.0], [5.06, 5.26, 1.76], [5.06, 5.26, 25.37], [5.06, 0.58, 0.0], [7.09, 1.75, 1.76], [7.09, 1.75, 25.37], [7.09, 4.09, 0.0], [9.11, 5.26, 1.76], [9.11, 5.26, 25.37], [5.06, 2.92, 1.18], [5.06, 2.92, 25.95], [7.09, 6.43, 1.18], [7.09, 6.43, 25.95], [9.11, 2.92, 1.18], [9.11, 2.92, 25.95], [11.14, 6.43, 1.18], [11.14, 6.43, 25.95], [5.07, 2.94, 3.52], [1.02, 0.62, 5.1], [3.05, 1.8, 6.79], [5.07, 2.98, 8.43], [1.04, 0.66, 10.04], [3.06, 1.94, 11.88], [5.16, 2.96, 13.56], [2.98, 1.77, 15.16], [1.03, 0.53, 16.99], [5.06, 2.84, 18.66], [3.04, 1.71, 20.31], [1.02, 0.56, 22.02], [5.07, 2.9, 23.6], [7.09, 6.45, 3.52], [3.05, 4.13, 5.11], [5.07, 5.31, 6.75], [7.1, 6.5, 8.43], [3.05, 4.17, 10.1], [5.04, 5.34, 11.56], [7.48, 6.5, 13.46], [5.08, 5.03, 15.96], [3.02, 4.02, 17.1], [7.09, 6.4, 18.65], [5.07, 5.22, 20.5], [3.04, 4.06, 22.03], [7.1, 6.42, 23.61], [9.12, 2.94, 3.52], [5.07, 0.62, 5.09], [7.1, 1.81, 6.76], [9.14, 2.98, 8.44], [5.08, 0.65, 9.97], [7.14, 1.87, 11.8], [9.07, 3.09, 13.54], [7.19, 1.74, 15.26], [5.07, 0.48, 17.08], [9.13, 2.85, 18.67], [7.09, 1.71, 20.33], [5.06, 0.56, 22.02], [9.11, 2.9, 23.6], [11.14, 6.45, 3.51], [7.1, 4.13, 5.11], [9.12, 5.31, 6.76], [11.15, 6.5, 8.41], [7.11, 4.18, 10.02], [9.17, 5.31, 11.69], [10.94, 6.52, 13.47], [9.16, 5.25, 15.35], [7.13, 4.02, 17.14], [11.13, 6.39, 18.69], [9.12, 5.21, 20.37], [7.1, 4.06, 22.03], [11.13, 6.42, 23.61], [1.01, 0.59, 2.58], [3.04, 1.78, 4.28], [5.07, 2.96, 5.97], [1.01, 0.64, 7.57], [3.05, 1.85, 9.34], [5.11, 2.98, 10.94], [1.06, 0.72, 12.44], [5.07, 2.74, 16.16], [3.03, 1.67, 17.7], [1.02, 0.53, 19.54], [5.06, 2.86, 21.14], [3.04, 1.73, 22.83], [1.01, 0.58, 24.55], [3.04, 4.1, 2.58], [5.07, 5.29, 4.28], [7.1, 6.48, 5.96], [3.05, 4.15, 7.59], [5.04, 5.32, 9.2], [7.12, 6.56, 10.94], [3.17, 4.18, 14.63], [7.1, 6.46, 16.0], [5.04, 5.22, 18.2], [3.04, 4.06, 19.58], [7.11, 6.41, 21.16], [5.06, 5.24, 22.9], [3.04, 4.08, 24.55], [5.06, 0.59, 2.57], [7.1, 1.78, 4.28], [9.13, 2.97, 5.97], [5.08, 0.64, 7.55], [7.11, 1.83, 9.26], [9.12, 2.97, 10.96], [5.11, 0.71, 12.29], [5.12, 0.61, 14.74], [9.14, 2.94, 16.13], [7.11, 1.66, 17.8], [5.07, 0.51, 19.54], [9.12, 2.88, 21.12], [7.09, 1.73, 22.83], [5.06, 0.58, 24.56], [7.09, 4.1, 2.58], [9.12, 5.29, 4.28], [11.14, 6.48, 5.94], [7.1, 4.14, 7.58], [9.14, 5.31, 9.22], [11.14, 6.57, 10.9], [7.07, 4.25, 12.36], [7.04, 4.15, 14.78], [11.16, 6.41, 16.1], [9.13, 5.19, 17.89], [7.09, 4.06, 19.56], [11.13, 6.41, 21.18], [9.12, 5.24, 22.85], [7.09, 4.09, 24.55], [1.14, -1.13, 13.9]]}, "run_times": ["search for forms and paths on the learned potential PET-MAD, 2 runs (127 atoms): 27 to 984 s each on 16 vCPUs (AMD EPYC, AMD EPYC 9755).", "r²SCAN relaxations of forms, paths and saddles in the DFT code, 8 runs (127 atoms): 10 to 60 s each on one H100.", "force constants on the learned potential PET-MAD, from which DFT's optimiser starts, 5 runs (127 atoms): 51 to 150 s each on 8 vCPUs (AMD EPYC, AMD EPYC 9755, Intel Xeon).", "search for forms and paths on the learned potential PET-MAD, 10 runs (127 atoms): 2 to 218 s each on 8 vCPUs (AMD EPYC, AMD EPYC 9755, Intel Xeon).", "r²SCAN single point, with a search for lower electronic states, in the DFT code, 14 runs (127 atoms): 33 to 53 s each on one H100.", "PBEsol stresses of the perfect crystal, for its lattice, in the DFT code (2 atoms): 5 s on 16 vCPUs (AMD EPYC).", "PBEsol single point, with a search for lower electronic states, in the DFT code, 7 runs (127 atoms): 17 to 22 s each on one H100.", "RPBE stresses of the perfect crystal, for its lattice, in the DFT code (2 atoms): 7 s on 16 vCPUs (AMD EPYC).", "RPBE single point, with a search for lower electronic states, in the DFT code, 8 runs (127 to 128 atoms): 18 to 26 s each on one H100.", "r²SCAN single point, with a search for lower electronic states, in the DFT code, 2 runs (128 atoms): 32 to 71 s each on one H200.", "PBEsol single point, with a search for lower electronic states, in the DFT code, 2 runs (128 atoms): 18 to 24 s each on one H200.", "RPBE single point, with a search for lower electronic states, in the DFT code (128 atoms): 21 s on one H200.", "r²SCAN relaxations of forms, paths and saddles in the DFT code, 5 runs (127 atoms): 229 to 624 s each on 8 vCPUs (AMD EPYC 9755)."]}